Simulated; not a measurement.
{"series": "Adsorption of ZnEt2 on GaN(10-10)", "what_changes": "how the surface is ended", "about": "These values are gathered from the members' own records, and the series may have further members that aren't given here. A pair of members is compared in the methods that have both. The methods disagree on it if two put it in opposite orders, each by more than any stated margin, and it's otherwise too close to tell if one is within that margin. Signs are counted likewise. A percentage is null where the mean size is within the margin. Agreement between methods doesn't show that they're right.", "quantities": [{"quantity": "adsorption energy, in eV", "methods_and_checks": ["Plane-wave PAW DFT, with one adsorbate in a periodic slab's cell. A learned potential proposed the poses, r²SCAN+rVV10 relaxed the best, and the other functionals took its lowest structure, which they relaxed again on metals and left as it was elsewhere, so another form may be lower in them. Each value is for the lowest structure found in which the adsorbate stays whole, counted from the clean slab and the free adsorbate, and is negative for binding. A member that reacted in every start, or in effect in its lowest structure, is missing. Reactions weren't searched for and no barrier was calculated, so a member with no remark on a lower product may be only metastable too. Members can also differ in their cell, as each one's coverage shows, and unlike surfaces in their slab's thickness and in how fully they're ended."], "members": [{"member": "bare GaN(10-10)", "note": "0.6 per nm²; Zn bonded to the surface's N at 2.12 Å; the search also met a lower product of a reaction, at -2.83 eV in r²SCAN+rVV10; its class is unchecked against measurements", "r²SCAN+rVV10": -1.63, "rev-vdW-DF2": -1.23, "RPBE-D3": -1.31, "HSE06-D3": -1.75, "ωB97M-V": -1.62}, {"member": "GaN(10-10), with one F on each top Ga and one H on each top N", "note": "1.0 per nm²; Zn partly bonded to the surface's F at 2.47 Å; its class is unchecked against measurements", "r²SCAN+rVV10": -0.9, "rev-vdW-DF2": -0.64, "RPBE-D3": -0.68, "HSE06-D3": -0.87, "ωB97M-V": -0.91}, {"member": "GaN(10-10), with one NH₂ on each top Ga and one H on each top N", "note": "1.0 per nm²; Zn bonded to the surface's N at 2.17 Å; its class is unchecked against measurements", "r²SCAN+rVV10": -0.88, "rev-vdW-DF2": -0.5, "RPBE-D3": -0.72, "HSE06-D3": -0.88, "ωB97M-V": -0.88}, {"member": "GaN(10-10), with one OH on each top Ga and one H on each top N", "note": "1.0 per nm²; Zn bonded to the surface's O at 2.27 Å; its class is unchecked against measurements", "r²SCAN+rVV10": -1.02, "rev-vdW-DF2": -0.7, "RPBE-D3": -0.78, "HSE06-D3": -0.99, "ωB97M-V": -1.02}], "agreement": {"margin": 0.05, "all methods": {"on_each_member's_sign": {"agree": 4, "disagree": 0}, "on_each_pair's_order": {"agree": 5, "disagree": 0, "too_close_to_tell": 1}}, "rev-vdW-DF2 against r²SCAN+rVV10": {"on_each_member's_sign": {"agree": 4, "disagree": 0}, "on_each_pair's_order": {"agree": 5, "disagree": 0, "too_close_to_tell": 1}, "mean_difference": 0.34, "mean_absolute_difference_as_percent_of_the_mean_size": 30.7, "mean_absolute_difference_in_changes_between_members_as_percent_of_their_mean_size": 20.3}, "RPBE-D3 against r²SCAN+rVV10": {"on_each_member's_sign": {"agree": 4, "disagree": 0}, "on_each_pair's_order": {"agree": 5, "disagree": 0, "too_close_to_tell": 1}, "mean_difference": 0.235, "mean_absolute_difference_as_percent_of_the_mean_size": 21.2, "mean_absolute_difference_in_changes_between_members_as_percent_of_their_mean_size": 21.1}, "HSE06-D3 against r²SCAN+rVV10": {"on_each_member's_sign": {"agree": 4, "disagree": 0}, "on_each_pair's_order": {"agree": 5, "disagree": 0, "too_close_to_tell": 1}, "mean_difference": -0.015, "mean_absolute_difference_as_percent_of_the_mean_size": 4.1, "mean_absolute_difference_in_changes_between_members_as_percent_of_their_mean_size": 20.3}, "ωB97M-V against r²SCAN+rVV10": {"on_each_member's_sign": {"agree": 4, "disagree": 0}, "on_each_pair's_order": {"agree": 5, "disagree": 0, "too_close_to_tell": 1}, "mean_difference": 0.0, "mean_absolute_difference_as_percent_of_the_mean_size": 0.5, "mean_absolute_difference_in_changes_between_members_as_percent_of_their_mean_size": 2.5}}}]}